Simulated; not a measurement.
{"series": "Ni clusters on Si(100)-(2×1), with one H on each dimer atom", "what_changes": "the number of atoms", "about": "These values are gathered from the members' own records, and the series may have further members that aren't given here. A pair of members is compared in the methods that have both. The methods disagree on it if two put it in opposite orders, each by more than any stated margin, and it's otherwise too close to tell if one is within that margin. Signs are counted likewise. A percentage is null where the mean size is within the margin. Agreement between methods doesn't show that they're right.", "quantities": [{"quantity": "energy per atom over the bulk metal, in eV", "methods_and_checks": ["Slab DFT in our DFT code, on the lowest flat and heaped clusters that a search with learned potentials and DFT found. Each semilocal method relaxed those, and any hybrid's or VASP's values are single points. A positive binding is a gain. One that breaks or much stretches a bond of the slab counts as reacted, and is used only where no other was found, or where most clusters react. A cluster is heaped if an atom sits on top of others, or stands over 1.2 Å above one and clearly further from the slab, so an upright one counts. Any other is called flat, and can be tilted, puckered or even three-dimensional. Either may be a saddle. This method missed our own marks against measurements. In r²SCAN+rVV10, dimers' binding on metals had a median error of 47% (0.09 eV; always guessing the measured median gives 34%), too strong in 6 of 14, with the right sign in 10 of 11 changes over 0.1 eV. Lone atoms' binding, nearly all on metals, had a median error of 26% (0.53 eV; always guessing the measured median gives 15%), too strong in 21 of 26, with the right sign in 48 of 62 changes over 0.1 eV. Whether the flat cluster of six is the lower gave the observed wetting in 50 of 59 pairs, and wrongly said 'wets' in 9 and 'does not wet' in 0, while guessing that metals alone are wetted gets 50. No nitride, silica or passivated face was among these. The search can miss a form's lowest cluster, and the slab, its mesh or a sheet's cell can be too small. A search of twice the effort from another seed, on 25 random pairs whose surface mostly stays intact, ended over 0.1 eV lower for 8 of 129 structures and as much higher for 1 (by at most 1.2 eV, or 11% of that one's binding against free atoms). It found 6 forms that the first hadn't, and missed 3. With a denser mesh (and a metal one layer thicker) or a wider sheet, the binding per atom of 12 clusters of four against free atoms moved by at most 0.09 eV (2%). Heaped less flat moved by at most 0.11 eV (10% of its mean size), but for one case whose new search missed the lowest heap, by 2.0 eV."], "members": [{"member": "2 atoms", "note": "The cluster that the energies use lies wholly beneath the slab's top layer, so they say nothing of how the metal binds to this surface or wets it. The surface reacts, and a lower structure may well have been missed.", "r²SCAN+rVV10": 0.65, "PBEsol": 0.36, "rev-vdW-DF2": 0.64}, {"member": "3 atoms", "note": "The surface reacts, and a lower structure may well have been missed.", "r²SCAN+rVV10": 0.8, "PBEsol": 0.45, "rev-vdW-DF2": 0.75}], "agreement": {"margin": 0.04, "all methods": {"on_each_member's_sign": {"agree": 2, "disagree": 0}, "on_each_pair's_order": {"agree": 1, "disagree": 0}}, "PBEsol against r²SCAN+rVV10": {"on_each_member's_sign": {"agree": 2, "disagree": 0}, "on_each_pair's_order": {"agree": 1, "disagree": 0}, "mean_difference": -0.32, "mean_absolute_difference_as_percent_of_the_mean_size": 44.1, "mean_absolute_difference_in_changes_between_members_as_percent_of_their_mean_size": 40.0}, "rev-vdW-DF2 against r²SCAN+rVV10": {"on_each_member's_sign": {"agree": 2, "disagree": 0}, "on_each_pair's_order": {"agree": 1, "disagree": 0}, "mean_difference": -0.03, "mean_absolute_difference_as_percent_of_the_mean_size": 4.1, "mean_absolute_difference_in_changes_between_members_as_percent_of_their_mean_size": 26.7}}}]}